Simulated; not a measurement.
{"subject": "Segregation of B to the Σ5 (001) twist boundary of Cu (fcc)", "series": ["Guests at the Σ5 (001) twist boundary of Cu (fcc), in which the guest changes", "B at the grain boundaries of Cu (fcc), in which the boundary changes", "B at the Σ5 (001) twist boundary of fcc metals, in which the host changes"], "method": "Plane-wave PAW r²SCAN, at a cutoff of 450 eV, with no spin–orbit coupling, zero-point energy or entropy. The periodic cell has 150 sites and one guest for every 0.64 nm² of the boundary, 8.0 Å from its images. Its size is fixed, and its second boundary, whose atoms are held, is 14.6 Å away. The learned potential PET-MAD proposed forms at the boundary from 88 starts. r²SCAN relaxed 7 of those forms, mostly the likeliest to be lowest. The perfect crystal, in a cell of 108 sites, was searched likewise. The starts had the guest both on sites and in holes, and an atom that it replaces goes to the perfect crystal. The boundary has more symmetry than the whole cell, so some of the forms that were relaxed may be near copies. Only the lowest of any that match is listed. A guest beside a vacancy wasn't tried, and a large one may lie lower there. Relaxations ran to 0.015 eV/Å, looser than the program's default, on 6 k-points with a Gaussian smearing of 0.25 eV. Each energy is a single point on 33 k-points, at a smearing of 0.15 eV, with a search for lower electronic states, extrapolated to no smearing. In those the program solves a few k-points and interpolates to the rest, which isn't its default, and the search's trials take a coarser mesh. The other cells' meshes are about as dense. The other methods are such single points on r²SCAN's lowest structures, scaled to their own volume of Cu: PBEsol (360 eV, lengths × 0.9964) and RPBE (360 eV, lengths × 1.0269). Neighbours are an element's atoms up to 1.25 times as far as its nearest. A segregation energy is a form's energy less that of the guest's lowest form in the perfect crystal, so a negative one means that the boundary binds it. Whether the guest would dissolve or precipitate isn't tested.", "known_errors": "In our tests on 14 cases in metals, twice the area moved the lowest segregation energy by 0.04 eV on average (6% of the mean size, and at most 0.20 eV), and the change in the work of separation by 0.05 eV on average (5% of the mean size, and at most 0.39 eV). Harder searches on other potentials found a form over 0.05 eV lower, in the bulk or at the boundary, in none of 40 random cases, and on the faces in 1 of 40.", "lab_check": "This sort missed its lab check, of segregation energies in metals. Differences between guests' enthalpies in one metal were off by 0.43 eV, or 139% of their measured size. The median of three of our higher-energy boundaries stood for a polycrystal. Ours is the lowest site's energy at 0 K, while a measurement is made hot, and averages over many sites.", "clean_boundary": {"method": "r²SCAN", "crystal": "fcc", "sigma": 5, "disorientation_deg": 36.87, "energy_J_m2": 0.824, "excess_volume_A": 0.3, "work_of_separation_J_m2": 2.66, "roomiest_hole_radius_A": 1.87, "roomiest_hole_radius_in_the_bulk_A": 1.79, "repeat_in_coincidence_cells": 1, "found_by": "A search of 11,328 trials on interatomic potentials, ranked by the learned PET-MAD, varied the grains' slide, the boundary's number of atoms and its repeat, at the crystal's composition. r²SCAN relaxed the lowest candidates, and this is the lowest of those that ended soundly, or the simplest that ties with it. Another form lies within 3% of its energy."}, "in_the_perfect_crystal": [{"form": "interstitial", "r²SCAN": {"nearest_site_of_the_clean_cell_A": 1.79, "guest_to_neighbours_A": {"Cu": [1.94, 1.94, 1.94, 1.94, 1.94, 1.94]}, "guest_Voronoi_volume_A3": 7.3, "largest_move_of_the_host_A": 0.15, "guest_Bader_charge_e": -0.25}}, {"form": "in place of Cu", "r²SCAN": {"site_without_the_guest": {"neighbours": "12 Cu at a mean 2.53 Å", "Voronoi_volume_A3": 11.4}, "guest_to_neighbours_A": {"Cu": [2.45, 2.45, 2.45, 2.46, 2.46, 2.46, 2.47, 2.47, 2.47, 2.47, 2.47, 2.48]}, "guest_Voronoi_volume_A3": 10.6, "largest_move_of_the_host_A": 0.07, "guest_Bader_charge_e": -0.37, "above_the_lowest_eV": 0.14}}], "at_the_boundary": [{"form": "interstitial, on the plane", "r²SCAN": {"nearest_site_of_the_clean_cell_A": 1.76, "guest_to_neighbours_A": {"Cu": [2.04, 2.04, 2.08, 2.08, 2.17, 2.18, 2.22, 2.22]}, "guest_Voronoi_volume_A3": 8.0, "largest_move_of_the_host_A": 0.32, "guest_Bader_charge_e": -0.37, "segregation_energy_eV": -1.58}}, {"form": "near a site of Cu, whose atom it has pushed into a hole, 1.8 Å from the plane", "r²SCAN": {"site_without_the_guest": {"neighbours": "10 Cu at a mean 2.50 Å", "Voronoi_volume_A3": 12.2}, "guest_off_that_site_A": 0.83, "guest_to_neighbours_A": {"Cu": [2.0, 2.0, 2.07, 2.08, 2.15, 2.22, 2.28, 2.36]}, "guest_Voronoi_volume_A3": 8.2, "largest_move_of_the_host_but_for_the_pushed_atom_A": 1.3, "guest_Bader_charge_e": -0.33, "segregation_energy_eV": -1.24}}], "lowest_form": {"segregation_energy_eV": {"r²SCAN": -1.58, "PBEsol": -1.63, "RPBE": -1.28}, "agreement": "The methods agree on the sign. In r²SCAN, PBEsol and RPBE the boundary binds the guest. They span 0.35 eV, or 21% of the largest."}, "cohesion": {"method": "The cell is parted at the weakest cut that was found for the clean boundary (others may be as weak) by 13 Å of vacuum, with a dipole correction, and relaxed. The change in the work of separation is the guest's energy on the faces less that in its lowest form at the boundary (Rice and Wang's measure), so a positive one strengthens it and a negative one embrittles it. This is ideal brittle parting, with no plasticity, and it matters only as far as the guest gathers there. r²SCAN relaxed 3 of the potential's forms on the faces.", "lab_check": "This sort passed its lab check, of the sign of a guest's effect on cohesion in metals. Most of those measurements are loose, and the size of the change is unchecked.", "with_the_guest_in_its_lowest_form_on_or_just_under_either_face": {"form": "added, 0.5 Å beyond the outermost plane of a face", "r²SCAN": {"guest_to_neighbours_A": {"Cu": [1.95, 1.95, 1.95, 1.95, 2.2]}, "largest_move_of_the_host_A": 0.15, "guest_Bader_charge_e": -0.23, "change_in_work_function_eV": 0.26, "segregation_energy_eV": -0.93}, "change_in_work_of_separation_eV_per_guest": {"r²SCAN": 0.65, "PBEsol": 0.75, "RPBE": 0.63}, "at_this_coverage": {"r²SCAN": {"J_m2": 0.16, "percent_of_the_clean_work": 6.1}}, "agreement": "The methods agree on the sign. In r²SCAN, PBEsol and RPBE it raises the work of separation of the boundary. They span 0.12 eV, or 16% of the largest."}, "with_the_guest_left_where_that_cut_finds_it": "the same form"}, "structure": {"about": "The lowest form at the boundary, relaxed in r²SCAN, in Å, from the guest outwards. The boundary is normal to z.", "cell": [[5.654, 5.654, 0.0], [-5.654, 5.654, 0.0], [-2.822, -0.526, 27.417]], "atoms": "B 0.00 0.00 0.00; Cu -0.46 -1.61 -1.16; Cu 1.61 0.47 1.16; Cu -0.75 1.62 1.07; Cu -1.63 0.75 -1.06; Cu 0.50 -1.86 1.01; Cu 1.86 -0.50 -1.01; Cu -1.88 -0.78 0.89; Cu 0.78 1.89 -0.88; Cu 0.19 0.19 -2.80; Cu -0.18 -0.19 2.81; Cu -2.10 -0.95 -2.89; Cu 0.95 2.11 2.89; Cu 2.11 -1.32 2.85; Cu 1.32 -2.11 -2.85; Cu -2.43 0.92 2.84; Cu -0.92 2.43 -2.84; Cu -2.62 -2.67 -1.14; Cu 2.67 2.63 1.14; Cu -1.29 -2.42 2.83; Cu 2.43 1.29 -2.83; Cu -3.79 -0.52 -1.03; Cu 0.52 3.79 1.03; Cu 0.84 -3.79 -0.89; Cu 3.79 -0.83 0.89; Cu -3.03 2.58 1.12; Cu 3.08 -2.61 -1.12; Cu -0.74 -4.09 1.05; Cu 4.09 0.74 -1.05; Cu -4.16 0.43 1.10; Cu -0.42 4.17 -1.10; Cu -0.92 -3.27 -2.87; Cu 3.27 0.93 2.87; Cu -3.22 1.31 -2.83; Cu -1.30 3.23 2.83; Cu 0.93 -3.57 2.87; Cu 3.58 -0.93 -2.87; Cu -3.54 -1.30 2.84; Cu 1.30 3.54 -2.84; Cu 1.51 0.36 4.62; Cu -0.36 -1.51 -4.62; Cu -0.76 1.50 4.62; Cu -1.49 0.76 -4.63; Cu 0.38 -1.89 4.63; Cu 1.89 -0.37 -4.63; Cu -1.87 -0.76 4.63; Cu 0.77 1.88 -4.64; Cu -3.76 -0.37 -4.64; Cu 0.38 3.77 4.64; Cu 3.78 -0.77 4.64; Cu 0.78 -3.77 -4.65; Cu -3.01 2.63 4.63; Cu -0.19 5.45 2.81; Cu 3.04 -2.64 -4.63; Cu 0.21 -5.46 -2.82; Cu -4.15 0.36 4.63; Cu -0.35 4.15 -4.63; Cu -0.75 -4.16 4.64; Cu 4.17 0.75 -4.65; Cu -3.00 -3.02 4.63; Cu 3.03 3.00 -4.63; Cu -0.20 -0.21 6.41; Cu 0.22 0.20 -6.42; Cu 0.93 2.05 6.40; Cu -2.03 -0.93 -6.41; Cu 2.06 -1.35 6.41; Cu 1.36 -2.05 -6.42; Cu -2.47 0.92 6.41; Cu -0.90 2.47 -6.42; Cu -1.33 -2.48 6.42; Cu 2.49 1.33 -6.42; Cu 3.19 0.92 6.41; Cu -0.91 -3.18 -6.42; Cu -3.16 1.33 -6.42; Cu -1.33 3.17 6.42; Cu 0.93 -3.60 6.41; Cu 3.62 -0.93 -6.42; Cu -3.59 -1.35 6.41; Cu 1.36 3.59 -6.42; Cu 1.48 0.33 8.19; Cu -0.32 -1.47 -8.21; Cu -0.78 1.46 8.20; Cu -1.45 0.79 -8.22; Cu 0.36 -1.93 8.20; Cu 1.94 -0.35 -8.21; Cu -1.91 -0.79 8.20; Cu 0.81 1.92 -8.21; Cu -5.86 -0.22 6.42; Cu 5.88 0.21 -6.43; Cu -3.71 -0.35 -8.21; Cu 0.36 3.72 8.20; Cu 3.74 -0.79 8.20; Cu 0.81 -3.73 -8.21; Cu -3.05 2.59 8.20; Cu 3.07 -2.61 -8.21; Cu -4.18 0.33 8.19; Cu -0.32 4.18 -8.21; Cu -0.78 -4.20 8.20; Cu 4.20 0.79 -8.22; Cu -3.06 -3.06 8.20; Cu 3.07 3.05 -8.21; Cu -0.21 -0.24 10.00; Cu 0.28 0.24 -10.00; Cu 0.90 1.99 9.99; Cu -1.99 -0.90 -10.00; Cu 2.01 -1.35 10.00; Cu 1.40 -2.02 -9.99; Cu -1.37 -2.51 9.93; Cu -2.52 0.87 9.99; Cu -0.86 2.51 -10.00; Cu 2.52 1.37 -10.00; Cu 3.13 0.87 9.99; Cu -1.37 3.14 9.93; Cu -0.86 -3.14 -10.00; Cu -3.13 1.37 -10.00; Cu 0.90 -3.66 9.99; Cu 3.66 -0.90 -10.00; Cu 1.40 3.63 -9.99; Cu -3.64 -1.35 10.00; Cu -5.87 -0.24 10.00; Cu 5.93 0.24 -10.00; Cu -0.89 1.45 11.73; Cu -1.41 0.82 -11.74; Cu -0.25 -1.45 -11.80; Cu -1.89 -0.85 11.72; Cu 0.29 -2.03 11.73; Cu 1.97 -0.33 -11.80; Cu 0.86 1.98 -11.80; Cu 1.44 0.30 11.95; Cu 0.29 3.62 11.73; Cu 3.77 -0.85 11.72; Cu -3.68 -0.33 -11.80; Cu 0.86 -3.68 -11.80; Cu -3.06 2.63 11.72; Cu 3.09 -2.56 -11.80; Cu -3.06 -3.03 11.72; Cu -0.89 -4.21 11.73; Cu 4.25 0.82 -11.74; Cu -0.25 4.21 -11.80; Cu 3.09 3.10 -11.80; Cu -4.21 0.30 11.95; Cu 0.29 0.35 -13.54; Cu -1.89 -0.83 -13.54; Cu -0.89 2.52 -13.53; Cu 2.59 1.34 -13.53; Cu -3.06 1.34 -13.53; Cu -1.39 -2.52 13.66; Cu 3.77 -0.83 -13.54; Cu -1.39 3.14 13.66; Cu 4.76 2.52 -13.53; Cu 5.94 0.35 -13.54"}, "run_times": ["relaxations with the learned potential PET-MAD, which propose the guest's sites, 4 runs (108 to 150 atoms): 141 to 665 s each on 16 vCPUs (AMD EPYC, Intel Xeon).", "r²SCAN relaxation, 5 runs (108 to 109 atoms): 95 to 264 s each on 8 vCPUs (AMD EPYC).", "r²SCAN single point, with a search for lower electronic states, in the DFT code, 3 runs (108 to 150 atoms): 354 to 1,585 s each on 16 vCPUs (AMD EPYC, Intel Xeon).", "r²SCAN single point, with a search for lower electronic states, in the DFT code (109 atoms): 45 s on one H200.", "r²SCAN single point, with a search for lower electronic states, in the DFT code, 8 runs (108 to 151 atoms): 37 to 68 s each on one H100.", "PBEsol stresses of the perfect crystal, for its lattice, in the DFT code (1 atoms): 4 s on 16 vCPUs (AMD EPYC).", "PBEsol single point, with a search for lower electronic states, in the DFT code, 2 runs (108 to 109 atoms): 319 to 553 s each on 8 vCPUs (AMD EPYC).", "RPBE stresses of the perfect crystal, for its lattice, in the DFT code (1 atoms): 5 s on 16 vCPUs (AMD EPYC).", "RPBE single point, with a search for lower electronic states, in the DFT code, 2 runs (108 to 109 atoms): 466 to 573 s each on 8 vCPUs (AMD EPYC).", "r²SCAN relaxation (150 atoms): 11 s on one H200.", "r²SCAN relaxation, 15 runs (150 to 151 atoms): 132 to 572 s each on 16 vCPUs (AMD EPYC, AMD EPYC 9755, Intel Xeon).", "PBEsol single point, with a search for lower electronic states, in the DFT code, 2 runs (151 atoms): 29 to 33 s each on one H100.", "PBEsol single point, with a search for lower electronic states, in the DFT code (150 atoms): 820 s on 16 vCPUs (AMD EPYC).", "RPBE single point, with a search for lower electronic states, in the DFT code, 2 runs (151 atoms): 27 to 43 s each on one H100.", "RPBE single point, with a search for lower electronic states, in the DFT code (150 atoms): 862 s on 16 vCPUs (AMD EPYC).", "r²SCAN relaxation, 2 runs (149 to 150 atoms): 11 to 13 s each on one H100.", "PBEsol single point, with a search for lower electronic states, in the DFT code (150 atoms): 29 s on one H200.", "RPBE single point, with a search for lower electronic states, in the DFT code (150 atoms): 31 s on one H200."]}